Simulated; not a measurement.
{"series": "Adsorption of HNMe2 on hydroxylated Al₂O₃", "what_changes": "its form and face", "about": "These values are gathered from the members' own records, and the series may have further members that aren't given here. A pair of members is compared in the methods that have both. The methods disagree on it if two put it in opposite orders, each by more than any stated margin, and it's otherwise too close to tell if one is within that margin. Signs are counted likewise. A percentage is null where the mean size is within the margin. Agreement between methods doesn't show that they're right.", "quantities": [{"quantity": "adsorption energy, in eV", "methods_and_checks": ["Plane-wave PAW DFT, with one adsorbate in a periodic slab's cell. A learned potential proposed the poses, r²SCAN+rVV10 relaxed the best, and the other functionals took its lowest structure, which they relaxed again on metals and left as it was elsewhere, so another form may be lower in them. Each value is for the lowest structure found in which the adsorbate stays whole, counted from the clean slab and the free adsorbate, and is negative for binding. A member that reacted in every start, or in effect in its lowest structure, is missing. Reactions weren't searched for and no barrier was calculated, so a member with no remark on a lower product may be only metastable too. Members can also differ in their cell, as each one's coverage shows, and unlike surfaces in their slab's thickness and in how fully they're ended."], "members": [{"member": "hydroxylated α-Al₂O₃(0001), with 15.3 bridging OH per nm²", "note": "0.7 per nm²; hydrogen-bonded; its class is unchecked against measurements", "r²SCAN+rVV10": -0.63, "rev-vdW-DF2": -0.6, "RPBE-D3": -0.63, "HSE06-D3": -0.65, "ωB97M-V": -0.62}, {"member": "hydroxylated α-Al₂O₃(1-102), with 4.1 terminal OH and 4.1 bridging OH per nm²", "note": "0.8 per nm²; N bonded to the surface's Al at 2.06 Å, hydrogen-bonded; counted from a metastable form of the clean slab; its class is unchecked against measurements", "r²SCAN+rVV10": -1.64, "rev-vdW-DF2": -1.44, "RPBE-D3": -1.44, "HSE06-D3": -1.62, "ωB97M-V": -1.7}, {"member": "amorphous Al₂O₃ with 7.2 OH per nm²", "note": "0.9 per nm²; N bonded to the surface's Al at 2.06 Å; counted from a metastable form of the clean slab; its class is unchecked against measurements", "r²SCAN+rVV10": -1.51, "rev-vdW-DF2": -1.38, "RPBE-D3": -1.4, "HSE06-D3": -1.45, "ωB97M-V": -1.55}], "agreement": {"margin": 0.05, "all methods": {"on_each_member's_sign": {"agree": 3, "disagree": 0}, "on_each_pair's_order": {"agree": 2, "disagree": 0, "too_close_to_tell": 1}}, "rev-vdW-DF2 against r²SCAN+rVV10": {"on_each_member's_sign": {"agree": 3, "disagree": 0}, "on_each_pair's_order": {"agree": 3, "disagree": 0}, "mean_difference": 0.12, "mean_absolute_difference_as_percent_of_the_mean_size": 9.5, "mean_absolute_difference_in_changes_between_members_as_percent_of_their_mean_size": 16.8}, "RPBE-D3 against r²SCAN+rVV10": {"on_each_member's_sign": {"agree": 3, "disagree": 0}, "on_each_pair's_order": {"agree": 2, "disagree": 0, "too_close_to_tell": 1}, "mean_difference": 0.103, "mean_absolute_difference_as_percent_of_the_mean_size": 8.2, "mean_absolute_difference_in_changes_between_members_as_percent_of_their_mean_size": 19.8}, "HSE06-D3 against r²SCAN+rVV10": {"on_each_member's_sign": {"agree": 3, "disagree": 0}, "on_each_pair's_order": {"agree": 3, "disagree": 0}, "mean_difference": 0.02, "mean_absolute_difference_as_percent_of_the_mean_size": 2.6, "mean_absolute_difference_in_changes_between_members_as_percent_of_their_mean_size": 7.9}, "ωB97M-V against r²SCAN+rVV10": {"on_each_member's_sign": {"agree": 3, "disagree": 0}, "on_each_pair's_order": {"agree": 3, "disagree": 0}, "mean_difference": -0.03, "mean_absolute_difference_as_percent_of_the_mean_size": 2.9, "mean_absolute_difference_in_changes_between_members_as_percent_of_their_mean_size": 6.9}}}]}